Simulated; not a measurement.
{"property": "how strain changes a point defect's energies", "host": "θ-Al2O3", "formula": "Al2O3", "defect": "N on a site of O paired with N on a site of O", "symbol": "N_O–N_O", "method": "Plane-wave PAW DFT, in a supercell of 190 sites with one k-point away from Γ, Gaussian smearing of 0.01 eV and no symmetry, at 0 K and without vibrations, dispersion or spin–orbit coupling. Each charge starts from its own lowest site, structure and spin, which a search of many sites, rebonded shapes and random moves had found in r²SCAN and HSE06, without strain and with an older build. HSE06 relaxed the atoms to 0.005 eV/Å without strain, and to 0.01 at each strain of the series. DD-r²SCAN and r²SCAN each moved the atoms again, without strain. Each method has its own lattice and elastic constants, and its cutoff's middle is 510 eV in HSE06, 570 eV in DD-r²SCAN and 570 eV in r²SCAN. DD-r²SCAN is a dielectric-dependent global hybrid on r²SCAN, whose 33.2% of exact exchange is the inverse of r²SCAN's optical permittivity. Each relaxed cell was searched for lower electronic states. A strained one starts from the unstrained structure and magnetic order, so another form may come lower under strain. Dipoles come from the stress less the perfect supercell's, averaged over the defect's own symmetry. Charged formation energies have Kumagai and Oba's correction, with r²SCAN's static permittivity and its slope in the strain. Their dipoles take the band edge's own slope, in place of the program's estimated offset.", "known_error": "Against measurements, and as a share of their mean size, HSE06 missed the volumes of 12 dopants in Si, Ge, GaAs and diamond by 20% on average, the pressure shifts of 16 levels in Si, Ge, GaAs and InP by 19%, and the traceless dipoles of 6 defects in Si and diamond by 26%, with every clear sign right. Most of those levels' shifts are largely the band's own. No other host was checked, and so no oxide or nitride.", "definitions": "Strain and stress are positive in tension. The conventional cell's a lies along x and its b in the plane of x and y, and tensors are listed as xx, yy, zz, yz, xz and xy. The elastic dipole is minus the formation energy's slope in the strain, with the atoms' chemical potentials fixed. The relaxation volume is that energy's slope in the pressure, where 1 Å³ is 6.24 meV/GPa. It's the crystal's change of volume at a fixed number of sites. An atom's listed neighbours are only its nearest, and may leave out bonds that are over about a tenth longer. A charged defect's values depend on where its electrons go, and have the Fermi level tied to the valence band's top unless they name the conduction band. Where a strain splits either edge, dipoles and slopes take its mean, while the series takes the highest valence state and the lowest conduction one. Under biaxial strain the crystal is a film on the named plane with a free face, and under uniaxial stress a bar along the named direction with free sides, both by linear elasticity. The values hold only for the printed form and its copies under the host's symmetry. Any form on an unlike site or along an unlike bond wasn't strained, though it can lie close in energy and have slopes of the other sign.", "notes": ["At the charge -2: In the search this pair lay above its separated parts at every Fermi level, so it isn't bound, and would last only while they can't move.", "By the search it can also take the charge +3, at which it wasn't strained."], "host_crystal": {"space_group": "C2/m", "a_b_c_Å": {"HSE06": [11.802, 2.908, 5.615], "DD-r²SCAN": [11.706, 2.886, 5.578], "r²SCAN": [11.809, 2.91, 5.621]}, "β_in_HSE06_degrees": 104.1, "volume_per_atom_Å3": {"HSE06": 9.35, "DD-r²SCAN": 9.14, "r²SCAN": 9.37}, "bulk_modulus_GPa": {"HSE06": 203, "DD-r²SCAN": 219, "r²SCAN": 203}, "elastic_constants_in_HSE06_GPa": {"C11": 295, "C12": 123, "C13": 148, "C15": -30, "C22": 427, "C23": 72, "C25": 16, "C33": 443, "C35": 16, "C44": 81, "C46": 23, "C55": 112, "C66": 132}, "band_gap_eV": {"HSE06": 6.6, "DD-r²SCAN": 8.9, "r²SCAN": 5.57}, "gap_under_pressure_meV_per_GPa": {"HSE06": 45.4, "DD-r²SCAN": 45.2, "r²SCAN": 44.9}, "dipole_to_add_per_unit_charge_for_the_conduction_band_in_HSE06_eV": [8.7, 9.1, 10.5, 0.0, -1.7, 0.0]}, "states": [{"charge": 2, "net_spin_μB": 0, "structure_in_HSE06": {"point_group_within_0.1_Å": "-1", "in_words": "One N lies between the sites, with 1 N at 1.25 Å and 1 Al at 1.93 Å. A second has the same distances. A site of O, which in the perfect crystal has 3 neighbours at a mean 1.83 Å, is empty, with 3 Al at 2.01 to 2.13 Å from its middle. A second has the same distances.", "nearest_atoms_Å": ["N -0.58 -0.16 0.14", "N 0.59 0.16 -0.14", "Al -1.64 -0.69 -1.39", "Al 1.65 0.69 1.39", "Al 1.49 -0.86 -1.80", "Al -1.48 0.86 1.80", "Al -1.56 -2.34 1.94", "Al 1.57 2.34 -1.94"]}, "Bader_charges_and_volumes_in_HSE06": "N -0.86 e and 12.2 Å³; N -0.86 e and 12.2 Å³; the perfect host's Al +2.58 e and 3.3 Å³; the perfect host's O -1.72 e and 13.4 Å³", "elastic_dipole_eV": {"HSE06": [0.7, 13.9, 15.5, -1.5, 4.2, -3.6], "DD-r²SCAN": [0.9, 14.7, 15.8, -1.2, 4.5, -3.7], "r²SCAN": [0.3, 13.5, 15.3, -1.2, 4.1, -3.5]}, "relaxation_volume_Å3": {"HSE06": 6.9, "DD-r²SCAN": 6.7, "r²SCAN": 6.7}, "relaxation_volume_with_the_Fermi_level_at_the_conduction_band_Å3": {"HSE06": 21.4, "DD-r²SCAN": 21.2, "r²SCAN": 21.0}, "slopes_of_the_formation_energy": {"meV_per_%_of_biaxial_strain": {"(0 0 1)": {"HSE06": -75, "DD-r²SCAN": -84, "r²SCAN": -69}}, "meV_per_%_of_strain_under_uniaxial_stress": {"[1 0 0]": {"HSE06": 61, "DD-r²SCAN": 60, "r²SCAN": 63}}}}, {"charge": 0, "net_spin_μB": 0, "structure_in_HSE06": {"point_group_within_0.1_Å": "2/m", "in_words": "One N has 1 N at 1.55 Å and 3 Al at 1.87 to 1.97 Å, and lies 0.57 Å from a site of O, which in the perfect crystal has 3 neighbours at a mean 1.79 Å. A second has the same distances.", "nearest_atoms_Å": ["N 0.18 0.00 -0.76", "N -0.18 0.00 0.76", "Al -0.67 1.48 -1.53", "Al 0.67 1.48 1.53", "Al 0.67 -1.48 1.53", "Al -0.67 -1.48 -1.53", "Al -2.13 0.00 0.93", "Al 2.14 0.00 -0.93"]}, "Bader_charges_and_volumes_in_HSE06": "N -1.65 e and 13.1 Å³; N -1.65 e and 13.1 Å³", "elastic_dipole_eV": {"HSE06": [10.7, 7.9, -9.3, 0.0, 0.7, 0.0], "DD-r²SCAN": [11.7, 8.5, -9.6, 0.0, 0.8, 0.0], "r²SCAN": [10.9, 8.2, -9.1, 0.0, 0.7, 0.0]}, "relaxation_volume_Å3": {"HSE06": 3.7, "DD-r²SCAN": 3.8, "r²SCAN": 3.8}, "slopes_of_the_formation_energy": {"meV_per_%_of_biaxial_strain": {"(0 0 1)": {"HSE06": -235, "DD-r²SCAN": -252, "r²SCAN": -239}}, "meV_per_%_of_strain_under_uniaxial_stress": {"[1 0 0]": {"HSE06": -118, "DD-r²SCAN": -128, "r²SCAN": -120}}}}, {"charge": -2, "net_spin_μB": 0, "structure_in_HSE06": {"point_group_within_0.1_Å": "m", "in_words": "One N has 4 Al at 1.78 to 1.94 Å, and lies on a site of O, which in the perfect crystal has 4 neighbours at a mean 1.93 Å. A second has the same distances.", "nearest_atoms_Å": ["N 0.00 -1.49 0.00", "N 0.00 1.49 0.00", "Al 1.30 1.45 -1.22", "Al 1.29 -1.44 -1.22", "Al -1.76 1.45 -0.65", "Al -1.76 -1.45 -0.64", "Al -0.15 2.84 1.31", "Al -0.15 -2.84 1.31", "Al -0.13 0.00 1.23"]}, "Bader_charges_and_volumes_in_HSE06": "N -2.42 e and 15.0 Å³; N -2.42 e and 15.0 Å³", "elastic_dipole_eV": {"HSE06": [10.8, 10.1, 8.2, 0.0, -1.4, 0.0], "DD-r²SCAN": [11.3, 10.7, 9.0, 0.0, -1.4, 0.0], "r²SCAN": [11.0, 10.2, 8.1, 0.0, -1.1, 0.0]}, "relaxation_volume_Å3": {"HSE06": 7.8, "DD-r²SCAN": 7.6, "r²SCAN": 7.9}, "relaxation_volume_with_the_Fermi_level_at_the_conduction_band_Å3": {"HSE06": -6.8, "DD-r²SCAN": -6.9, "r²SCAN": -6.5}, "slopes_of_the_formation_energy": {"meV_per_%_of_biaxial_strain": {"(0 0 1)": {"HSE06": -165, "DD-r²SCAN": -171, "r²SCAN": -170}}, "meV_per_%_of_strain_under_uniaxial_stress": {"[1 0 0]": {"HSE06": -53, "DD-r²SCAN": -54, "r²SCAN": -56}}}}], "levels": [{"transition": "(+2/0)", "notes": ["These charges' lowest forms are different centres, on unlike sites, along unlike axes or with their parts exchanged. So this level and its shifts hold only if the defect can move from one to the other."], "above_the_valence_band_eV": {"HSE06": 1.55, "DD-r²SCAN": 2.59, "r²SCAN": 0.67}, "growth_of_its_distance_from_the_valence_band_meV_per_GPa": {"HSE06": -10, "DD-r²SCAN": -9, "r²SCAN": -9}, "growth_of_its_distance_from_the_conduction_band_meV_per_GPa": {"HSE06": 55, "DD-r²SCAN": 54, "r²SCAN": 54}}, {"transition": "(0/-2)", "notes": ["These charges' lowest forms are different centres, on unlike sites, along unlike axes or with their parts exchanged. So this level and its shifts hold only if the defect can move from one to the other."], "above_the_valence_band_eV": {"HSE06": 3.96, "DD-r²SCAN": 5.11, "r²SCAN": 3.04}, "growth_of_its_distance_from_the_valence_band_meV_per_GPa": {"HSE06": 13, "DD-r²SCAN": 12, "r²SCAN": 13}, "growth_of_its_distance_from_the_conduction_band_meV_per_GPa": {"HSE06": 33, "DD-r²SCAN": 33, "r²SCAN": 32}}], "agreement_of_the_methods": "Each of the defect's volumes and slopes has 3 methods. Of the 15 that aren't close to zero, they agree on every sign, and their range is a median 5% of the largest size. They agree on the order of the charges' volumes.", "series_in_HSE06": {"hydrostatic_pressure": {"volume_change_%": [-1.5, 0.0, 1.5], "pressure_GPa": [3.14, 0.0, -2.96], "band_gap_eV": [6.74, 6.601, 6.464], "charge_+2": {"change_in_formation_energy_meV": [130, 0, -133], "the_same_at_the_conduction_band_meV": [408, 0, -406], "mean_distance_from_N_to_its_1_nearest_N_Å": [1.251, 1.251, 1.251]}, "charge_0": {"change_in_formation_energy_meV": [72, 0, -67], "mean_distance_from_N_to_its_1_nearest_N_Å": [1.549, 1.554, 1.559]}, "charge_-2": {"change_in_formation_energy_meV": [150, 0, -148], "mean_distance_from_N_to_its_4_nearest_Al_Å": [1.861, 1.869, 1.878]}, "(+2/0)_between_different_centres_above_the_valence_band_eV": [1.519, 1.548, 1.581], "(0/-2)_between_different_centres_above_the_valence_band_eV": [4.001, 3.962, 3.921]}, "biaxial_strain_on_(0 0 1)": {"strain_%": [-2.0, -1.0, 0.0, 1.0, 2.0], "stress_GPa": [-8.42, -4.26, 0.0, 4.25, 8.42], "volume_change_per_unit_strain": 1.5, "band_gap_eV": [6.832, 6.719, 6.601, 6.475, 6.341], "rise_of_the_valence_top_beyond_its_mean_slope_meV": [-4, 0, 0, 0, -1], "charge_+2": {"change_in_formation_energy_meV": [152, 75, 0, -74, -150], "the_same_at_the_conduction_band_meV": [614, 312, 0, -326, -669], "mean_distance_from_N_to_its_1_nearest_N_Å": [1.252, 1.252, 1.251, 1.251, 1.251]}, "charge_0": {"change_in_formation_energy_meV": [513, 245, 0, -227, -441], "mean_distance_from_N_to_its_1_nearest_N_Å": [1.551, 1.552, 1.554, 1.557, 1.56]}, "charge_-2": {"change_in_formation_energy_meV": [347, 168, 0, -163, -322], "mean_distance_from_N_to_its_4_nearest_Al_Å": [1.853, 1.861, 1.869, 1.878, 1.887]}, "(+2/0)_between_different_centres_above_the_valence_band_eV": [1.728, 1.633, 1.548, 1.471, 1.402], "(0/-2)_between_different_centres_above_the_valence_band_eV": [3.879, 3.923, 3.962, 3.994, 4.021]}, "uniaxial_stress_along_[1 0 0]": {"strain_%": [-1.0, 0.0, 1.0], "stress_GPa": [-2.06, 0.0, 2.1], "volume_change_per_unit_strain": 0.44, "band_gap_eV": [6.627, 6.601, 6.574], "charge_+2": {"change_in_formation_energy_meV": [-60, 0, 62], "the_same_at_the_conduction_band_meV": [-8, 0, 8], "mean_distance_from_N_to_its_1_nearest_N_Å": [1.252, 1.251, 1.251]}, "charge_0": {"change_in_formation_energy_meV": [124, 0, -113], "mean_distance_from_N_to_its_1_nearest_N_Å": [1.554, 1.554, 1.555]}, "charge_-2": {"change_in_formation_energy_meV": [53, 0, -52], "mean_distance_from_N_to_its_4_nearest_Al_Å": [1.867, 1.869, 1.873]}, "(+2/0)_between_different_centres_above_the_valence_band_eV": [1.64, 1.548, 1.46], "(0/-2)_between_different_centres_above_the_valence_band_eV": [3.926, 3.962, 3.992]}}, "run_times": ["HSE06 relaxation and search for lower states of the perfect supercell, in the DFT code (190 atoms): 25 s on one H200.", "HSE06 relaxation and search for lower states, in the DFT code, 3 runs (190 atoms): 26 to 33 s each on one H100.", "HSE06 relaxations and searches for lower states under strain of the perfect supercell, in the DFT code, 3 runs (190 atoms): 43 to 73 s each on one H200.", "HSE06 relaxations and searches for lower states under strain, in the DFT code, 3 runs (190 atoms): 144 to 176 s each on one H100.", "DD-r²SCAN relaxation and search for lower states of the perfect supercell, in the DFT code (190 atoms): 34 s on one H200.", "DD-r²SCAN relaxation and search for lower states, in the DFT code, 3 runs (190 atoms): 35 to 71 s each on one H100.", "r²SCAN relaxation and search for lower states of the perfect supercell, in the DFT code (190 atoms): 121 s on 8 vCPUs (AMD EPYC).", "r²SCAN relaxation and search for lower states, in the DFT code, 3 runs (190 atoms): 137 to 334 s each on 8 vCPUs (AMD EPYC, AMD EPYC 9755)."]}